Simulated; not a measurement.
{"series": "Domain walls in GaP, on its own relaxed lattice", "what_changes": "the wall", "about": "These values are gathered from the members' own records, and the series may have further members that aren't given here. A pair of members is compared in the methods that have both. The methods disagree on it if two put it in opposite orders, each by more than any stated margin, and it's otherwise too close to tell if one is within that margin. Signs are counted likewise. A percentage is null where the mean size is within the margin. Agreement between methods doesn't show that they're right.", "quantities": [{"quantity": "the wall's energy, in mJ/m²", "methods_and_checks": ["Plane-wave PAW DFT at 0 K in the DFT code. r²SCAN+rVV10, r²SCAN and PBEsol each have their own structures, and the LDA and HSE06 are single points on the first's, scaled to their own lattices. No directly measured wall energy was found to check these against."], "members": [{"member": "180° wall on (10-10), the zigzag inversion boundary IDB*", "note": "In PBEsol: On the shifted k-mesh the wall's energy differs by +8 mJ/m² (3%).", "r²SCAN+rVV10": 265.2, "r²SCAN": 247.7, "PBEsol": 235.3, "LDA": 255.9, "HSE06": 236.8}, {"member": "180° wall on (11-20), the armchair inversion boundary", "r²SCAN+rVV10": 314.6, "r²SCAN": 293.7, "PBEsol": 279.1, "LDA": 302.8, "HSE06": 280.8}, {"member": "180° wall on (21-30), an IDB* with a kink every 2½ cells, whose step moves those kinks", "r²SCAN+rVV10": 306.8, "r²SCAN": 286.5, "PBEsol": 272.3, "LDA": 295.8, "HSE06": 274.0}, {"member": "180° wall on (31-40), an IDB* with a kink every 3½ cells, whose step moves those kinks", "r²SCAN+rVV10": 299.3, "r²SCAN": 279.5, "PBEsol": 265.9, "LDA": 288.8, "HSE06": 267.3}], "agreement": {"margin": 2.0, "all methods": {"on_each_member's_sign": {"agree": 4, "disagree": 0}, "on_each_pair's_order": {"agree": 6, "disagree": 0}}, "r²SCAN against r²SCAN+rVV10": {"on_each_member's_sign": {"agree": 4, "disagree": 0}, "on_each_pair's_order": {"agree": 6, "disagree": 0}, "mean_difference": -19.6, "mean_absolute_difference_as_percent_of_the_mean_size": 6.6, "mean_absolute_difference_in_changes_between_members_as_percent_of_their_mean_size": 6.9}, "PBEsol against r²SCAN+rVV10": {"on_each_member's_sign": {"agree": 4, "disagree": 0}, "on_each_pair's_order": {"agree": 6, "disagree": 0}, "mean_difference": -33.3, "mean_absolute_difference_as_percent_of_the_mean_size": 11.2, "mean_absolute_difference_in_changes_between_members_as_percent_of_their_mean_size": 11.5}, "LDA against r²SCAN+rVV10": {"on_each_member's_sign": {"agree": 4, "disagree": 0}, "on_each_pair's_order": {"agree": 6, "disagree": 0}, "mean_difference": -10.6, "mean_absolute_difference_as_percent_of_the_mean_size": 3.6, "mean_absolute_difference_in_changes_between_members_as_percent_of_their_mean_size": 5.1}, "HSE06 against r²SCAN+rVV10": {"on_each_member's_sign": {"agree": 4, "disagree": 0}, "on_each_pair's_order": {"agree": 6, "disagree": 0}, "mean_difference": -31.8, "mean_absolute_difference_as_percent_of_the_mean_size": 10.7, "mean_absolute_difference_in_changes_between_members_as_percent_of_their_mean_size": 10.9}}}, {"quantity": "the barrier to one step of the whole wall, in mJ/m²", "methods_and_checks": ["Plane-wave PAW DFT at 0 K in the DFT code. r²SCAN+rVV10, r²SCAN and PBEsol each have their own structures, and the LDA and HSE06 are single points on the first's, scaled to their own lattices. These barriers are for a periodic cell, and none has been checked against a measurement. In AlN eight defects' effects on one changed by 100% of their mean size, on average, in a cell of twice the area."], "members": [{"member": "180° wall on (10-10), the zigzag inversion boundary IDB*", "note": "In PBEsol: On the shifted k-mesh the wall's energy differs by +8 mJ/m² (3%).", "r²SCAN+rVV10": 528.1, "r²SCAN": 526.1, "PBEsol": 501.2, "LDA": 524.1, "HSE06": 523.0}, {"member": "180° wall on (11-20), the armchair inversion boundary", "r²SCAN+rVV10": 297.6, "r²SCAN": 297.7, "PBEsol": 283.5, "LDA": 297.0, "HSE06": 296.8}, {"member": "180° wall on (21-30), an IDB* with a kink every 2½ cells, whose step moves those kinks", "r²SCAN+rVV10": 196.0, "r²SCAN": 196.0, "PBEsol": 186.7, "LDA": 195.2, "HSE06": 195.0}, {"member": "180° wall on (31-40), an IDB* with a kink every 3½ cells, whose step moves those kinks", "r²SCAN+rVV10": 143.9, "r²SCAN": 143.9, "PBEsol": 137.1, "LDA": 143.4, "HSE06": 143.1}], "agreement": {"margin": 2.0, "all methods": {"on_each_member's_sign": {"agree": 4, "disagree": 0}, "on_each_pair's_order": {"agree": 6, "disagree": 0}}, "r²SCAN against r²SCAN+rVV10": {"on_each_member's_sign": {"agree": 4, "disagree": 0}, "on_each_pair's_order": {"agree": 6, "disagree": 0}, "mean_difference": -0.475, "mean_absolute_difference_as_percent_of_the_mean_size": 0.2, "mean_absolute_difference_in_changes_between_members_as_percent_of_their_mean_size": 0.5}, "PBEsol against r²SCAN+rVV10": {"on_each_member's_sign": {"agree": 4, "disagree": 0}, "on_each_pair's_order": {"agree": 6, "disagree": 0}, "mean_difference": -14.3, "mean_absolute_difference_as_percent_of_the_mean_size": 4.9, "mean_absolute_difference_in_changes_between_members_as_percent_of_their_mean_size": 5.2}, "LDA against r²SCAN+rVV10": {"on_each_member's_sign": {"agree": 4, "disagree": 0}, "on_each_pair's_order": {"agree": 6, "disagree": 0}, "mean_difference": -1.48, "mean_absolute_difference_as_percent_of_the_mean_size": 0.5, "mean_absolute_difference_in_changes_between_members_as_percent_of_their_mean_size": 0.9}, "HSE06 against r²SCAN+rVV10": {"on_each_member's_sign": {"agree": 4, "disagree": 0}, "on_each_pair's_order": {"agree": 6, "disagree": 0}, "mean_difference": -1.93, "mean_absolute_difference_as_percent_of_the_mean_size": 0.7, "mean_absolute_difference_in_changes_between_members_as_percent_of_their_mean_size": 1.0}}}]}